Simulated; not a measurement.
{"formula": "Y11Ni4Ge6", "space_group": "C2/m", "property": "Bader charges", "method": {"name": "r²SCAN, with Bader's analysis of the density", "program": "our DFT code", "known_error": "In our tests on over 100 crystals, our DFT code's and VASP's mean charges of an element differed by 0.01 e in the median, and by about 0.3 e at most, in perchlorates, where our DFT code's match a calculation with all the electrons."}, "notes": ["Sites are numbered by element in the order of the structure's list, and are given only where an element's atoms differ by 0.05 e or more.", "A Bader charge is not an oxidation state: in a salt it's usually smaller, and in an alloy it also counts how the atoms share the space.", "Our own script averages the atoms' charges, and gives any maximum of the density on a bond between two like atoms of a non-metal or metalloid to those atoms.", "Electrons between the atoms, as in an electride, count as an atom's unless the density has a maximum there."], "values": {"mean_charges_e": {"Y": 1.51, "Ni": -1.18, "Ge": -1.98}, "charges_of_unlike_sites_e": {"Y1": 1.04, "Y2": 1.6, "Y3": 1.55, "Y4": 1.62, "Y5": 1.48, "Y6": 1.54, "Ni1": -1.21, "Ni2": -1.15, "Ge1": -1.99, "Ge2": -1.65, "Ge3": -2.31}, "mean_basin_volumes_Å3": {"Y": 17.8, "Ni": 19.8, "Ge": 33.1}}, "structure": {"cell": {"a": 17.553, "b": 4.177, "c": 13.446, "beta": 105.9}, "sites": [["Y", "2a", 0, 0, 0], ["Y", "4i", 0.0945, 0, 0.2853], ["Y", "4i", 0.1402, 0, 0.8498], ["Y", "4i", 0.215, 0, 0.6014], ["Y", "4i", 0.3396, 0, 0.9074], ["Y", "4i", 0.4512, 0, 0.3755], ["Ni", "4i", 0.0593, 0, 0.4761], ["Ni", "4i", 0.2483, 0, 0.0497], ["Ge", "4i", 0.2625, 0, 0.2365], ["Ge", "4i", 0.3693, 0, 0.5498], ["Ge", "4i", 0.489, 0, 0.1507]], "relaxed_in": "r²SCAN", "starting_structure": "a guess, made by putting other elements into another crystal's structure, and relaxing or resizing it with learned potentials"}, "ground_state": {"method": "r²SCAN", "program": "our DFT code", "energy_above_hull_meV_per_atom": 2, "magnetic_order": "none"}, "run_times": {"this_property": ["Our DFT code, r²SCAN single point with Bader charges (21 atoms, 225 k-points): 50 s on 16 vCPUs (AMD EPYC)."]}}